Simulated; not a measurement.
{"title": "Ordered monolayers of R–Si(OH)₃ (R = phenyl) on hydroxylated α-Al₂O₃(0001), with 15.3 bridging OH per nm²", "method": "Plane-wave PAW DFT in VASP 6.6.1, at 0 K with no vibrations. rev-vdW-DF2 relaxed the structures, and r²SCAN+rVV10, optB88-vdW and BEEF-vdW are single points on those. The three vdW-DFs use VASP's recommended PAW datasets at 500 eV, and r²SCAN+rVV10 harder ones at 600 eV. The single points have real-space projectors, a dipole correction and on a metal a finer mesh of k-points than the relaxations. Smearing is Gaussian, of 0.15 eV on a metal and otherwise 0.03, and energies are extrapolated to none. At each density, rigid molecules with extended chains were packed from random starts, the learned potential PET-MAD-S with D3 relaxed and varied the best of those, and DFT relaxed the lowest few. The free molecule is the lowest of up to four conformers, with its chain extended.", "known_errors": "This kind of calculation missed our marks against measured monolayers, each of which was compared at its measured density, or else at the one with the lowest energy per molecule. For 33 layers the change of work function was off by 0.5 to 0.6 eV (69 to 87%, by the functional), mostly too negative, which is about as poor as guessing one value. Only 8 of those were measured from a clean face, and there rev-vdW-DF2 was off by 0.4 eV (56%). The tilts of 22 were off by 23° (109%), mostly too large. The thicknesses of 13 were off by 18%, and the densities of 18 by 19%, both mostly too small. The energies are unchecked. A second, harder search of 55 random layers found a packing over 0.1 eV lower for 3 of them, by up to 0.3 eV (16%). It moved their changes of work function, which depend strongly on the packing, by about 0.14 eV (12%) on average, and by up to 1.6 eV. Finer k-points moved 16 layers' energies by at most 0.02 eV (0.3% on average). The layer is a perfect crystal with at most three molecules in its cell, on a flat face. So small a cell can space the heads unevenly, which overstates a layer's crowding. A real layer has disordered chains, domains and pinholes, and may rebuild the face, as thiolates do on Cu, Ag and Au by binding adatoms. The search started from the stated form of the head, with acidic protons free to move, so another form may be lower. No barrier to forming the layer, or to its falling apart, was calculated. The energies leave out the entropy that a gas loses on binding, and any solvent, so they don't by themselves say which density forms. Its silanols aren't condensed with each other, as a real silane layer's partly are.", "face": {"name": "hydroxylated α-Al₂O₃(0001), with 15.3 bridging OH per nm²", "made": "The slab was cut from the bulk crystal, with 4 Al–O₃–Al layers, of which the lowest is held. Each outer Al was replaced by three H. Its back is bare and relaxed. It keeps the lattice constants of r²SCAN+rVV10, and was relaxed again in each layer's own cell."}, "molecule": {"formula": "C₆H₈O₃Si", "smiles": "O[Si](O)(O)c1ccccc1", "R": "phenyl"}, "equation": "O–H* + R–Si(OH)₃ → O–Si(OH)₂R* + H₂O", "notation": "* marks what is on the face, and a negative energy is downhill from the clean face and the gas. A tilt is from the face's normal, and the thickness runs from the clean face's highest atom to each molecule's highest, both other than H, and is averaged over the cell's molecules. The change of work function is that of the vacuum level over the face, against that under the slab. It leaves out band bending.", "layers": [{"molecules_per_nm²": 5.11, "area_per_molecule_Å²": 19.6, "molecules_in_the_cell": 2, "k_points": "2×4", "energy_of_the_equation_per_molecule_eV": {"rev-vdW-DF2": 0.31, "r²SCAN+rVV10": 0.28, "optB88-vdW": 0.08, "BEEF-vdW": 1.04}, "energy_per_area_in_rev-vdW-DF2_eV_per_nm²": 1.6, "change_of_work_function_eV": {"rev-vdW-DF2": 1.14, "r²SCAN+rVV10": 1.22, "optB88-vdW": 1.15, "BEEF-vdW": 1.17}, "tilt_of_each_tail_degrees": [17, 9], "thickness_Å": 6.5, "each_molecule's_bonds_to_the_face_Å": ["Si–O 1.64", "Si–O 1.66"], "packings_relaxed_with_the_potential": 80, "DFT's_other_packings_above_it_eV_per_molecule": [0.02, 0.03]}, {"molecules_per_nm²": 3.41, "area_per_molecule_Å²": 29.3, "molecules_in_the_cell": 2, "k_points": "2×4", "energy_of_the_equation_per_molecule_eV": {"rev-vdW-DF2": -0.48, "r²SCAN+rVV10": -0.53, "optB88-vdW": -0.71, "BEEF-vdW": 0.09}, "energy_per_area_in_rev-vdW-DF2_eV_per_nm²": -1.6, "change_of_work_function_eV": {"rev-vdW-DF2": 0.31, "r²SCAN+rVV10": 0.35, "optB88-vdW": 0.31, "BEEF-vdW": 0.34}, "tilt_of_each_tail_degrees": [36, 42], "thickness_Å": 5.3, "each_molecule's_bonds_to_the_face_Å": ["Si–O 1.65", "Si–O 1.65"], "packings_relaxed_with_the_potential": 80, "DFT's_other_packings_above_it_eV_per_molecule": [0.02, 0.14]}], "between_the_densities": {"molecules_per_nm²_with_the_lowest_energy_per_molecule": {"rev-vdW-DF2": 3.41, "r²SCAN+rVV10": 3.41, "optB88-vdW": 3.41, "BEEF-vdW": 3.41}, "one_density_is_within_0.05_eV_of_the_lowest_in_every_method": true, "energy_of_each_added_molecule_eV": {"from 3.41 to 5.11 per nm²": {"rev-vdW-DF2": 1.9, "r²SCAN+rVV10": 1.9, "optB88-vdW": 1.7, "BEEF-vdW": 2.9}}, "note": "An added molecule's energy is a small difference between two layers, which magnifies their errors several times."}, "structure_of_one_layer": {"molecules_per_nm²": 3.41, "cell_Å": [[1.797, 12.447, 0.0], [-4.491, 1.556, 0.0], [0.0, 0.0, 36.0]], "atoms_Å": ["Al -4.49 1.56 1.00 held", "O 1.12 8.37 1.14 held", "O -0.62 3.01 1.14 held", "O -3.19 2.62 1.14 held", "Al -3.59 4.15 2.00 held", "Al -1.80 2.07 2.30", "O -3.87 5.61 3.30", "O -0.22 1.62 3.29", "O -2.20 3.68 3.29", "Al -1.80 9.34 4.19", "Al -3.59 4.15 4.64", "O -0.63 3.23 5.45", "O -3.36 2.51 5.47", "O -2.27 5.17 5.51", "Al -1.77 2.07 6.44", "Al -0.92 4.66 6.77", "O -2.07 3.53 7.59", "H -1.83 3.34 8.52", "O -0.26 8.89 7.66", "H -0.24 9.26 8.58", "O -2.18 10.88 7.60", "H -2.12 11.12 8.55", "Al -0.90 4.67 1.00 held", "O -1.57 0.59 1.14 held", "O -1.52 7.68 1.14 held", "O 0.40 5.74 1.14 held", "Al 0.00 7.26 2.00 held", "Al -2.69 6.74 2.30", "O -0.28 8.71 3.31", "O -1.11 6.29 3.30", "O -3.09 8.33 3.30", "Al -4.49 1.56 4.18", "Al 0.00 7.26 4.64", "O -1.51 7.87 5.54", "O 0.20 5.64 5.52", "O -3.18 9.81 5.51", "Al -2.72 6.73 6.44", "Al -1.78 9.32 6.78", "O -2.95 8.20 7.69", "H -3.86 8.60 7.65", "O -2.91 1.11 7.64", "H -2.73 0.15 7.55", "O -0.35 1.57 7.61", "H -4.09 3.77 7.61", "Al -1.80 9.34 1.00 held", "O -2.47 5.26 1.14 held", "O -2.42 12.34 1.14 held", "O -0.50 10.40 1.14 held", "Al -0.90 11.93 2.00 held", "Al 0.90 9.86 2.30", "O -1.18 13.37 3.30", "O -2.02 10.96 3.31", "O 0.50 11.44 3.30", "Al -0.89 4.67 4.17", "Al -0.90 11.92 4.65", "O -2.44 12.56 5.53", "O -0.67 10.29 5.51", "O 0.41 12.91 5.51", "Al 0.90 9.84 6.46", "Al 0.03 0.02 6.77", "O 0.70 11.46 7.86", "O -3.86 5.70 7.54", "H -3.71 5.82 8.50", "O -1.23 6.14 7.89", "Si -1.40 6.06 9.53", "O -1.39 4.48 10.05", "O -2.96 6.57 9.83", "C -0.39 7.03 10.80", "C 0.86 7.68 10.72", "C 1.45 8.26 11.84", "C 0.81 8.22 13.08", "C -0.43 7.59 13.19", "C -1.02 7.02 12.06", "H -0.62 4.17 10.56", "H -3.05 7.37 9.23", "H 1.39 7.75 9.77", "H 2.41 8.76 11.73", "H 1.27 8.68 13.96", "H -0.96 7.56 14.15", "H -2.01 6.56 12.17", "Si 0.88 11.43 9.50", "O 2.37 10.77 9.84", "O -0.20 10.28 10.02", "C 0.84 12.92 10.63", "C -0.02 12.94 11.75", "C 0.15 13.87 12.78", "C 1.20 14.79 12.74", "C 2.09 14.76 11.66", "C 1.90 13.85 10.62", "H 3.07 11.38 9.51", "H 0.12 9.69 10.74", "H -0.84 12.23 11.82", "H -0.55 13.88 13.62", "H 1.34 15.51 13.55", "H 2.95 15.43 11.62", "H 2.61 13.85 9.79"]}, "run_times": ["rev-vdW-DF2 relaxation of a molecule in VASP, with the learned potential PET-MAD-S choosing the steps, 2 runs (18 atoms): 277 to 341 s each on 32 vCPUs (AMD EPYC).", "single points of a molecule in VASP, in rev-vdW-DF2, optB88-vdW, BEEF-vdW (18 atoms): 422 s on 32 vCPUs (AMD EPYC).", "single points of a molecule in VASP, in r²SCAN+rVV10 (18 atoms): 349 s on 32 vCPUs (Intel Xeon).", "rev-vdW-DF2 relaxation of a molecule in VASP, with the learned potential PET-MAD-S choosing the steps (3 atoms): 206 s on 8 vCPUs (AMD EPYC).", "single points of a molecule in VASP, in rev-vdW-DF2, optB88-vdW, BEEF-vdW (3 atoms): 410 s on 8 vCPUs (AMD EPYC).", "single points of a molecule in VASP, in r²SCAN+rVV10 (3 atoms): 295 s on 8 vCPUs (AMD EPYC).", "search over packings with the learned potential PET-MAD-S and D3, 2 runs (74 to 96 atoms): 406 to 681 s each on 32 vCPUs (AMD EPYC, Intel Xeon).", "rev-vdW-DF2 relaxation in VASP, with the learned potential PET-MAD-S choosing the steps, 9 runs (66 to 96 atoms): 794 to 2,546 s each on 32 vCPUs (AMD EPYC, Intel Xeon).", "rev-vdW-DF2 relaxation in VASP, with the learned potential PET-MAD-S choosing the steps, 2 runs (44 atoms): 816 to 1,252 s each on 16 vCPUs (AMD EPYC).", "single points in VASP, in rev-vdW-DF2, optB88-vdW, BEEF-vdW, 3 runs (66 to 96 atoms): 675 to 750 s each on 32 vCPUs (AMD EPYC, Intel Xeon).", "single points in VASP, in r²SCAN+rVV10, 4 runs (44 to 96 atoms): 845 to 1,506 s each on 32 vCPUs (AMD EPYC).", "single points in VASP, in rev-vdW-DF2, with spin, 2 runs (74 to 96 atoms): 450 to 796 s each on 32 vCPUs (AMD EPYC).", "single points in VASP, in rev-vdW-DF2, optB88-vdW, BEEF-vdW (44 atoms): 542 s on 16 vCPUs (AMD EPYC)."]}